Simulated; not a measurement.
{"reaction": "HfCpCl3 + B(OH)(OSiH3)2 → Hf(OB(OSiH3)2)CpCl2 + HCl", "site": "B(OH)(OSiH3)2 stands for boron's hydroxyl. The surface is silica.", "what": "Exchange. It breaks Hf–Cl and H–O, and makes Hf–O and H–Cl.", "abbreviations": {"Cp": "cyclopentadienyl, C5H5"}, "about": "In area-selective deposition, unwanted growth often starts at a few sites or flaws of the surface that should stay bare. This is one first reaction at such a site, of a precursor, a fragment of one, an inhibitor, a co-reactant or a by-product. The second reactant is a small molecule that stands for one site of a surface, and its other groups only cap the bonds that would go on into the solid. It's free in the gas, so it lacks the solid's stiffness, crowding and neighbouring sites, and a cap that bends round and binds can set a value or a trend. Each molecule is taken as a monomer, though some dimerise, as many of Al's do. The entropies and rates are those of two free molecules, so they don't give a chance of sticking to a surface. The reaction was listed by rule, so the same pair may react faster in another way, and its molecules may never have been made. A complex may be held by a cap, and needn't be the lowest. Formulas show which atoms were joined at the start, and no multiple bonds.", "method": {"program": "PySCF 2.15.1, in Gaussian basis sets with density fitting. Elements beyond Kr have scalar-relativistic core potentials, and lighter ones no relativity.", "search": "The learned potential OrbMol-v2 searched each molecule's shapes, conformers and spins. It sought the path from random guesses with the bonds half made, and by drawing the free molecules together, and followed each saddle down on both sides. Isomers of one complex are taken to interconvert freely.", "structures": "The lowest few forms of each molecule and the lowest path's saddles were relaxed in ωB97X-D3(BJ), in def2-TZVP with def2-SVP on C and H. So were that path's intermediates, and the reactants' complex and the deepest one where the potential binds them by over 34 kJ/mol, in one whole spin. That functional also gave the harmonic vibrations (by finite differences), the dipoles, the Mayer bond orders and the Hirshfeld charges, whose free atoms are spherical, spin-restricted Hartree–Fock ones.", "energies": "Single points on those structures in def2-TZVPD, with no counterpoise correction. ωB97M-V is the main method, and each molecule has the spin that is lowest in it. Open shells are unrestricted, and so is a singlet saddle, pair's complex or molecule with a partly filled d shell, where ωB97X-D3(BJ) finds that lower. Those states were tested for stability only in that functional, from which the others start. The d⁰ molecules of Cr, Ru and Os were tested too, unless a doubt says otherwise, but are taken as open shells only where all four functionals prefer that by 8 kJ/mol or more, since exact exchange favours it. Other singlet molecules are restricted and untested. r²SCAN has no exact exchange, and usually puts barriers too low. Spin–orbit coupling is left out, but for the levels of free O, OH and halogen atoms, which are from separate first-order PBE0 runs in our DFT code.", "thermal_terms": "Ideal gases at 1 bar, of rigid rotors with unscaled harmonic vibrations, each in one conformer. The entropy of modes under about 100 cm⁻¹ is damped by Grimme's formula. All the methods share these terms.", "rates": "Transition-state theory from the free reactants over each saddle, with Eckart's tunnelling. That is in series with their meeting, as hard spheres 5 Å across, and with the products' parting, by detailed balance with such a meeting (or for a single product, with its falling apart at kT/h). They're forward rates, in the limit of high pressure, with any complex in a steady state. An error of 10 kJ/mol changes one eightfold at 300 °C. The shared entropies' error can be tenfold too, and isn't in the spread."}, "known_errors": ["Against measurements on small molecules, ωB97M-V missed three of our five marks. Its reaction enthalpies are off by 7 kJ/mol on average (8%) in 27 cases with no transition metal, which passed, and by 20 (24%) in 14 with one, which missed. Its 16 rates of abstraction are off threefold on average, which passed. Its 12 other rates are off twentyfold, and their changes between like cases by 106%, which missed. The worst are its only two of transition metals: Ti(NMe2)4 with NH3 is ten million times too slow, for no known reason, and Fe(CO)4 with H2, which changes spin, 20,000 times too fast. Its 20 activation energies are off by 7 kJ/mol (42%), which missed. In that order CCSD(T), which lacks that Ti case, is off by 6%, 16%, elevenfold, eightfold and 21%. Four more cases have no calculated rate. Nearly all the rates are of silanes and germanes, and none is of Mo, W, Ru, Rh or Ir, nor of an exchange between centres, a silylation, an addition to an oxo or a transfer of O.", "In 47 random cases with a rate, most of them small, a separate search from other random starts gave one over ten times higher in 1 (2%), by 300,000 times, and over ten times lower in 2.", "DFT refines only the potential's lowest saddle for a stage, unless that fails. ", "No site's model was checked against a measurement on a surface. So a small difference between two sites may be chance."], "molecules": {"HfCpCl3": {"spin": "singlet", "reacting_bonds": ["Hf–Cl 2.35 Å, order 1.10"], "charges_e": ["Hf +0.56"], "dipole_D": 4.32, "symmetry_number": 1}, "B(OH)(OSiH3)2": {"spin": "singlet", "reacting_bonds": ["H–O 0.96 Å, order 0.91"], "dipole_D": 0.68, "symmetry_number": 1}, "Hf(OB(OSiH3)2)CpCl2": {"spin": "singlet", "reacting_bonds": ["Hf–O 1.94 Å, order 0.99"], "charges_e": ["Hf +0.65"], "dipole_D": 3.29, "symmetry_number": 1}, "HCl": {"spin": "singlet", "reacting_bonds": ["H–Cl 1.28 Å, order 0.99"], "dipole_D": 1.26, "symmetry_number": 1}}, "reaction_enthalpy_at_298_K_kJ_mol": {"ωB97M-V": 9.3, "PW6B95-D3(BJ)": 12.2, "PBE0-D3(BJ)": 15.3, "r²SCAN-D4": 12.6, "range": "6.0 kJ/mol, 49% of their mean size", "signs": "agree"}, "of_which_zero_point_kJ_mol": -12.8, "reaction_entropy_at_298_K_J_mol_K": -33.6, "ωB97M-V_reaction_free_energy_at_1_bar_kJ_mol": {"100 °C": 22.7, "200 °C": 27.3, "300 °C": 31.9, "400 °C": 36.6}, "paths": [{"whole_spin": "singlet", "tries": 200, "path": "The lowest found. A lower one may exist.", "stages": [{"saddle_between": "the reactants' complex and the products' complex, by descents on the potential, whose saddle is like this one", "imaginary_mode_cm-1": "305i", "enthalpy_over_the_free_reactants_at_298_K_kJ_mol": {"ωB97M-V": 19.7, "PW6B95-D3(BJ)": 23.0, "PBE0-D3(BJ)": 19.6, "r²SCAN-D4": 15.9, "range": "7.1 kJ/mol, 36% of their mean size", "signs": "agree"}, "of_which_zero_point_kJ_mol": -11.2, "entropy_at_298_K_J_mol_K": -194.6, "parting": ["Hf–Cl 2.83 Å, order 0.41", "H–O 1.41 Å, order 0.18"], "forming": ["Hf–O 2.07 Å, order 0.66", "H–Cl 1.40 Å, order 0.72"], "charge_on_the_first_reactants_atoms_e": 0.1, "structure_Å": "Hf 0.00 0.00 0.00; C 2.04 0.58 -1.29; H 2.96 0.03 -1.07; C 1.06 0.22 -2.24; H 1.09 -0.66 -2.88; C 0.01 1.17 -2.17; H -0.91 1.15 -2.75; C 0.36 2.13 -1.18; H -0.26 2.96 -0.86; C 1.61 1.76 -0.64; H 2.13 2.28 0.17; Cl -0.13 -2.32 -0.48; Cl -2.34 0.41 -0.08; Cl 2.08 -0.88 1.70; O 0.01 0.80 1.91; H 1.15 0.04 2.21; B -0.67 1.84 2.51; O -1.17 1.70 3.78; Si -1.18 0.31 4.69; H -1.78 0.66 5.99; H 0.22 -0.17 4.88; H -1.97 -0.74 4.01; O -0.84 3.01 1.83; Si -1.79 4.29 2.27; H -1.77 5.23 1.12; H -1.23 4.96 3.47; H -3.18 3.84 2.54"}], "lowest_complexes_found": [{"what": "the reactants' complex", "enthalpy_over_the_free_reactants_at_298_K_kJ_mol": {"ωB97M-V": -40.6, "PW6B95-D3(BJ)": -38.3, "PBE0-D3(BJ)": -32.5, "r²SCAN-D4": -31.6, "range": "9.0 kJ/mol, 25% of their mean size", "signs": "agree"}, "entropy_at_298_K_J_mol_K": -199.2, "parting": ["Hf–Cl 2.41 Å, order 0.95", "H–O 0.97 Å, order 0.86"], "forming": ["Hf–O 2.37 Å, order 0.31", "H–Cl 2.43 Å, order 0.05"], "charge_on_the_first_reactants_atoms_e": -0.07}]}], "rates": {"°C": [100, 200, 300, 400], "log10_rate_constant_cm3_per_molecule_and_s": {"ωB97M-V": [-19.5, -18.8, -18.4, -18.1], "PW6B95-D3(BJ)": [-19.9, -19.2, -18.7, -18.3], "PBE0-D3(BJ)": [-19.4, -18.8, -18.4, -18.1], "r²SCAN-D4": [-18.9, -18.4, -18.0, -17.8], "range": [1.0, 0.8, 0.7, 0.5]}, "ωB97M-V_log10_chance_per_collision": [-9.8, -9.2, -8.8, -8.6], "ωB97M-V_limited_at_300_°C_by": "a saddle", "ωB97M-V_tunnelling_factor_at_the_highest_saddle": [1.1, 1.0, 1.0, 1.0]}, "run_times": ["search over shapes, conformers and spins, with the learned potential OrbMol-v2, 3 runs (2 to 14 atoms): 10 to 55 s each on 4 vCPUs (AMD EPYC).", "ωB97X-D3(BJ) relaxations and vibrations, and single points in four functionals, in PySCF, 2 runs (13 to 14 atoms): 347 to 1,043 s each on 8 vCPUs (AMD EPYC).", "search over shapes, conformers and spins, with the learned potential OrbMol-v2 (25 atoms): 110 s on 16 vCPUs (Intel Xeon).", "ωB97X-D3(BJ) relaxations and vibrations, and single points in four functionals, in PySCF (25 atoms): 3,444 s on 32 vCPUs (Intel Xeon).", "ωB97X-D3(BJ) relaxations and vibrations, and single points in four functionals, in PySCF (2 atoms): 8 s on 4 vCPUs (AMD EPYC).", "search for a reaction's path, with the learned potential OrbMol-v2, 2 runs (27 atoms): 687 to 1,048 s each on 16 vCPUs (AMD EPYC, Intel Xeon).", "ωB97X-D3(BJ) saddle search and vibrations, and single points in four functionals, in PySCF (27 atoms): 3,470 s on 32 vCPUs (AMD EPYC).", "ωB97X-D3(BJ) relaxation of a complex, its vibrations, and single points in four functionals, in PySCF (27 atoms): 4,285 s on 32 vCPUs (AMD EPYC)."]}